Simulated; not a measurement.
{"formula": "Ta2Nb4Si5", "space_group": "Ibam", "property": "orbital make-up of the electronic states", "method": {"name": "r²SCAN, with Löwdin's projections of the states", "program": "our DFT code", "known_error": "In our tests on 61 crystals, our DFT code and VASP agreed within 0.05 eV on a centre and 1 point on a share nine times in ten, but another choice of orbitals often changes a share by 10 to 60% of itself, and typically moves a centre by 0.1 eV, or by 0.3 for an early metal's d and 0.7 for a metal's p."}, "notes": ["Our DFT code projects the states on free atoms' orbitals, made orthogonal by Löwdin's method, and our own script averages over energy, so counts and shares are approximate.", "A shell's centre is the mean energy of the middle 80% of its filled states, over all its element's atoms, and its marks are the means around their 10% and 90% points. Its count includes its share of the bonds, so a formally empty shell has one too.", "Energies are from the Fermi level, and states are counted down to −17 eV. A shell may have gaps between its marks, so its centre is a mean and needn't be a level. Weight in a distant band can pull a mark far out, and the centre too.", "Densities of states are of both spins, and are converged to about 5%, except beside narrow peaks and in dips. Those at the Fermi level are averaged over about 0.1 eV, so beside a steep edge they take in its tail.", "The rest of the states lies in shells that aren't named, such as most elements' outer s, or in no orbital, as between the atoms. Most metals' empty p shells aren't projected on, so their neighbours' counts and shares take in part of that weight.", "These states are calculated without spin–orbit coupling, which would split Ta 5d."], "structure": {"cell": {"a": 7.901, "b": 16.753, "c": 5.208}, "sites": [["Ta", "8g", 0, 0.3099, 0.25], ["Nb", "8j", 0.1184, 0.1447, 0], ["Nb", "8j", 0.2471, 0.4362, 0], ["Si", "4a", 0, 0, 0.25], ["Si", "8j", 0.0859, 0.5627, 0], ["Si", "8j", 0.2027, 0.7861, 0]], "relaxed_in": "r²SCAN", "starting_structure": "a guess, made by putting other elements into another crystal's structure, and relaxing or resizing it with learned potentials"}, "values": {"filled_shells": {"Ta 5d": {"electrons_per_atom": 4.2, "centre_eV": -3.16, "lower_mark_eV": -6.9, "upper_mark_eV": -0.9}, "Nb 4d": {"electrons_per_atom": 4.4, "centre_eV": -2.67, "lower_mark_eV": -6.5, "upper_mark_eV": -0.6}, "Si 3p": {"electrons_per_atom": 2.8, "centre_eV": -3.95, "lower_mark_eV": -7.2, "upper_mark_eV": -2.0}}, "states_at_the_fermi_level_per_eV_per_atom": 0.46, "mean_states_per_eV_per_atom_in_ranges_from_the_fermi_level": {"−1.5 to 0 eV": 0.46, "−0.3 to 0 eV": 0.44, "0 to 0.3 eV": 0.51, "0 to 1.5 eV": 0.58}, "shares_at_the_fermi_level_percent": {"Nb 4d": 66, "Ta 5d": 18, "Si 3p": 9, "the rest": 7}, "states_at_the_fermi_level_per_eV_per_atom_of_its_element": {"Ta 5d": 0.45, "Nb 4d": 0.83, "Si 3p": 0.095}}, "ground_state": {"method": "r²SCAN", "program": "our DFT code", "energy_above_hull_meV_per_atom": 63, "magnetic_order": "none"}, "notes_on_the_results": {"notes": ["Within 1.5 eV of the Fermi level the density of states, per eV and atom and averaged over about 0.1 eV, is highest (0.67) at +0.70 eV. Within 1.5 eV of the Fermi level it is lowest (0.32) at −0.70 eV."]}, "run_times": {"this_property": ["Our DFT code, r²SCAN single point with density of states (22 atoms, 7×7×7 k-mesh, 13×13×13 k-mesh for the density of states): 64 s on 16 vCPUs (AMD EPYC)."]}}